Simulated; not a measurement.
{"formula": "RbGdBeF6", "space_group": "P2_1/m", "property": "Bader charges", "method": {"name": "r²SCAN, with Bader's analysis of the density", "program": "our DFT code", "known_error": "In our tests on over 100 crystals, our DFT code's and VASP's mean charges of an element differed by 0.01 e in the median, and by about 0.3 e at most, in perchlorates, where our DFT code's match a calculation with all the electrons."}, "notes": ["Sites are numbered by element in the order of the structure's list, and are given only where an element's atoms differ by 0.05 e or more.", "A Bader charge is not an oxidation state: in a salt it's usually smaller, and in an alloy it also counts how the atoms share the space.", "Our own script averages the atoms' charges, and gives any maximum of the density on a bond between two like atoms of a non-metal or metalloid to those atoms.", "The remaining notes are on the crystal's structure and ground state.", "The gap of a halide in r²SCAN is typically 25 to 35% too narrow, by our tests.", "r²SCAN can choose the wrong magnetic order, or give one to a crystal that really has none."], "caution": "The crystal's structure or ground state is in some doubt; see the notes after the results.", "values": {"mean_charges_e": {"Rb": 0.92, "Gd": 2.38, "Be": 1.78, "F": -0.85}, "charges_of_unlike_sites_e": {"F1": -0.86, "F2": -0.87, "F3": -0.86, "F4": -0.81}, "mean_basin_volumes_Å3": {"Rb": 24.5, "Gd": 13.6, "Be": 1.3, "F": 14.6}}, "structure": {"cell": {"a": 6.457, "b": 5.927, "c": 7.236, "beta": 113.41}, "sites": [["Rb", "2e", 0.0815, 0.25, 0.218], ["Gd", "2e", 0.3896, 0.25, 0.8195], ["Be", "2e", 0.7673, 0.25, 0.5341], ["F", "2e", 0.5652, 0.25, 0.5949], ["F", "2e", 0.9901, 0.25, 0.7273], ["F", "4f", 0.2372, 0.5391, 0.5945], ["F", "4f", 0.3185, 0.5018, 0.0305]], "relaxed_in": "r²SCAN", "starting_structure": "a guess, made by putting other elements into another crystal's structure, and relaxing or resizing it with learned potentials"}, "ground_state": {"method": "r²SCAN", "program": "our DFT code", "energy_above_hull_meV_per_atom": 0, "magnetic_order": "ferromagnetic", "kind_of_order_is_decided_in_this_method": false}, "notes_on_the_results": {"notes": ["The remaining notes are on the crystal's structure and ground state.", "The magnetic order is undecided, since the lowest states are too close to rank with confidence.", "The gap depends on the order: in r²SCAN and on the same k-points, another state, with opposed spins and no net moment, has a gap that is 0.07 eV wider."]}, "run_times": {"this_property": ["Our DFT code, r²SCAN single point with Bader charges (18 atoms, 150 k-points, spin-polarised): 45 s on 16 vCPUs (Intel Xeon)."]}}